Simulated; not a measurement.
{"series": "Adsorption of the compounds MMe3 on fluorinated α-Al₂O₃(0001), with 15.3 bridging F per nm²", "what_changes": "the central atom M", "about": "These values are gathered from the members' own records, and the series may have further members that aren't given here. A pair of members is compared in the methods that have both. The methods disagree on it if two put it in opposite orders, each by more than any stated margin, and it's otherwise too close to tell if one is within that margin. Signs are counted likewise. A percentage is null where the mean size is within the margin. Agreement between methods doesn't show that they're right.", "quantities": [{"quantity": "adsorption energy, in eV", "methods_and_checks": ["Plane-wave PAW DFT, with one adsorbate in a periodic slab's cell. A learned potential proposed the poses, r²SCAN+rVV10 relaxed the best, and the other functionals took its lowest structure, which they relaxed again on metals and left as it was elsewhere, so another form may be lower in them. Each value is for the lowest structure found in which the adsorbate stays whole, counted from the clean slab and the free adsorbate, and is negative for binding. A member that reacted in every start, or in effect in its lowest structure, is missing. Reactions weren't searched for and no barrier was calculated, so a member with no remark on a lower product may be only metastable too. Members can also differ in their cell, as each one's coverage shows, and unlike surfaces in their slab's thickness and in how fully they're ended."], "members": [{"member": "BMe3", "note": "0.7 per nm²; no bond to the surface; its class is unchecked against measurements", "r²SCAN+rVV10": -0.31, "rev-vdW-DF2": -0.28, "RPBE-D3": -0.32, "HSE06-D3": -0.37, "ωB97M-V": -0.34}, {"member": "AlMe3", "note": "0.7 per nm²; no bond to the surface; counted from the monomer, though its vapour can be largely dimers; its class is unchecked against measurements", "r²SCAN+rVV10": -0.4, "rev-vdW-DF2": -0.34, "RPBE-D3": -0.38, "HSE06-D3": -0.48, "ωB97M-V": -0.43}, {"member": "GaMe3", "note": "0.7 per nm²; no bond to the surface; its class is unchecked against measurements", "r²SCAN+rVV10": -0.4, "rev-vdW-DF2": -0.33, "RPBE-D3": -0.4, "HSE06-D3": -0.49, "ωB97M-V": -0.42}, {"member": "InMe3", "note": "0.7 per nm²; no bond to the surface; its class is unchecked against measurements", "r²SCAN+rVV10": -0.45, "rev-vdW-DF2": -0.37, "RPBE-D3": -0.48, "HSE06-D3": -0.57, "ωB97M-V": -0.47}], "agreement": {"margin": 0.05, "all methods": {"on_each_member's_sign": {"agree": 4, "disagree": 0}, "on_each_pair's_order": {"agree": 2, "disagree": 0, "too_close_to_tell": 4}}, "rev-vdW-DF2 against r²SCAN+rVV10": {"on_each_member's_sign": {"agree": 4, "disagree": 0}, "on_each_pair's_order": {"agree": 2, "disagree": 0, "too_close_to_tell": 4}, "mean_difference": 0.06, "mean_absolute_difference_as_percent_of_the_mean_size": 15.4, "mean_absolute_difference_in_changes_between_members_as_percent_of_their_mean_size": 38.1}, "RPBE-D3 against r²SCAN+rVV10": {"on_each_member's_sign": {"agree": 4, "disagree": 0}, "on_each_pair's_order": {"agree": 3, "disagree": 0, "too_close_to_tell": 3}, "mean_difference": -0.005, "mean_absolute_difference_as_percent_of_the_mean_size": 3.8, "mean_absolute_difference_in_changes_between_members_as_percent_of_their_mean_size": 38.1}, "HSE06-D3 against r²SCAN+rVV10": {"on_each_member's_sign": {"agree": 4, "disagree": 0}, "on_each_pair's_order": {"agree": 3, "disagree": 0, "too_close_to_tell": 3}, "mean_difference": -0.0875, "mean_absolute_difference_as_percent_of_the_mean_size": 22.4, "mean_absolute_difference_in_changes_between_members_as_percent_of_their_mean_size": 45.2}, "ωB97M-V against r²SCAN+rVV10": {"on_each_member's_sign": {"agree": 4, "disagree": 0}, "on_each_pair's_order": {"agree": 3, "disagree": 0, "too_close_to_tell": 3}, "mean_difference": -0.025, "mean_absolute_difference_as_percent_of_the_mean_size": 6.4, "mean_absolute_difference_in_changes_between_members_as_percent_of_their_mean_size": 9.5}}}]}